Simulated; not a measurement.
{"material": "F-43m BeSe(110) on C2/m As₂Te₃(201)", "family": "junctions of semiconductors and insulators", "design": {"substrate": "As2Te3", "film": "BeSe", "fit": 1}, "method": "One abrupt interface between two stoichiometric slabs in vacuum, at 0 K, with the film strained to the substrate. Indices are on the axes of each space group's standard setting. Each crystal was relaxed beforehand in r²SCAN+rVV10 in VASP. The learned potential PET-MAD ranked its faces and endings, and with D3 chose the arrangement, and but for magnetic metals and some other magnets set the film's thinning and inner displacements and each slab's far face, which DFT holds as they are. r²SCAN+rVV10 in our DFT code (PAW, 480 eV, dipole correction) relaxed up to 6 Å on each side of the interface, and the same atoms of each slab alone, for up to three pairs of endings. The values are those of the pair with the highest work of separation less the cost of its two cuts, which is the potential's less what the bare slabs gain in DFT. Band edges are those of the unstrained bulk crystals in HSE06, plus any spin–orbit shift from r²SCAN in VASP, lined up by the atoms' potentials in each slab's middle, and followed to the interface along any field there.", "check_against_measurements": {"summary": "The valence offsets were compared with published measurements on 103 pairs, whatever face was measured, and the conduction offsets on 40, many of them derived from measured gaps. They were 0.91 and 0.93 eV off (root mean square). Half of the valence offsets were within 0.38 eV, but 19 missed by over 1 eV, and the worst by 3.9 eV. Sorted afterwards, those with a face that is said to be made neutral by a partly filled plane, or with a warning of a field, did no better than predicting no change, and those with a gap of over 6 eV were about 1.2 eV off. The work and the dipole are unchecked. About a fifth of the library was added after this comparison: most of its magnets, ordered alloys and semimetals, every crystal of over 24 atoms, and those with Pr, Nd or a noble gas.", "properties": {"valence offset": {"bar": "missed, with a mean error in a change of 0.92 eV, against a bar of 0.35 and 1.76 for predicting no change", "least_change_taken_as_resolved": "0.95 eV"}, "conduction offset": {"bar": "missed, with a mean error in a change of 0.70 eV, against a bar of 0.35 and 1.42 for predicting no change", "least_change_taken_as_resolved": "0.95 eV"}}}, "known_limit": "Our DFT code often warns that a k-mesh, which is shifted off Γ, lacks the crystal's symmetry. For 107 bulk crystals with that warning, the HSE06 gaps were within 0.1 eV of VASP's. Its effect on the slabs is untested.", "warnings": ["Spin–orbit coupling may close or invert As₂Te₃'s gap, which these edges don't allow for, so they may be out by a few tenths of an eV.", "Nothing tests how far the two crystals would react in time, or whether this interface could be grown. Other faces, endings or oxygen contents can give very different values."], "substrate": {"formula": "As2Te3", "space_group": "C2/m", "lattice_lengths_A": [14.653, 4.022, 10.022], "face": "(201)", "cells_in_the_ending": 1, "outer_planes_before_relaxing": "Te, Te at 0.6 Å, AsTe at 1.3 Å, As at 1.9 Å", "on_the_relaxed_bare_face": "each element's outermost atom lies at a depth of 0.0 Å for Te and 1.4 Å for As", "hse06_gap_eV": 0.67, "r2scan_rvv10_gap_without_spin_orbit_coupling_eV": 0.57, "spin_orbit_coupling_included": true, "bare_ionisation_energy_eV": 4.98, "bare_electron_affinity_eV": 4.31}, "film": {"formula": "BeSe", "space_group": "F-43m", "lattice_lengths_A": [5.156, 5.156, 5.156], "face": "(110)", "cells_in_the_ending": 1, "outer_planes_before_relaxing": "BeSe, BeSe at 1.8 Å", "on_the_relaxed_bare_face": "each element's outermost atom lies at a depth of 0.0 Å for Se and 0.5 Å for Be", "note": "The lattice lengths are the unstrained crystal's, and the bare levels the strained film's.", "hse06_gap_eV": 3.34, "r2scan_rvv10_gap_without_spin_orbit_coupling_eV": 3.06, "spin_orbit_coupling_included": true, "bare_ionisation_energy_eV": 6.46, "bare_electron_affinity_eV": 3.13}, "fit": "8 cells of BeSe(110) on 3 of As₂Te₃(201), with [3-3-2] along [010], in 155.4 Å² and 280 atoms; the film is strained by +3.7% and −0.4% in the plane and −0.9% along its normal", "values": {"valence_offset_eV": -1.24, "conduction_offset_eV": 1.43, "work_of_separation_J_per_m2": 0.2, "shortest_distance_across_A": 2.82, "interface_dipole_eV": 0.24, "alignment": "straddling (type I), with the lower conduction edge in As₂Te₃ and the higher valence edge in As₂Te₃"}, "standard_errors": {}, "definitions": {"valence_offset_eV": "The film's valence edge less the substrate's.", "conduction_offset_eV": "The film's conduction edge less the substrate's.", "work_of_separation_J_per_m2": "The energy to part the interface into two relaxed slabs, with the film still strained.", "shortest_distance_across_A": "The shortest distance between an atom of the substrate and one of the film.", "interface_dipole_eV": "How far joining raises the film's levels against the substrate's, from where a common vacuum level puts them."}, "search": ["the learned potential PET-MAD, with D3's dispersion, relaxed 32 placings, and has a work of separation of 0.22 J/m² for this one", "As₂Te₃ ends, before relaxing and in one cell of its face, in Te, Te at 0.6 Å, AsTe at 1.3 Å, As at 1.9 Å", "BeSe ends, before relaxing and in one cell of its face, in BeSe, BeSe at 1.8 Å"], "other_endings": [], "bonding": "shortest distance across 2.82 Å (Be–Te, the film's atom first); contacts within 1.17 times their covalent radii and 0.7 Å of both atoms' shortest: none", "structure": {"cell_A": [[-12.065, 0.0, 0.0], [-2.011, -12.884, 0.0], [0.0, 0.0, 53.76]], "symbols": "Te Te As Te As As Te As Te Te Te Te As Te As As Te As Te Te Te Te As Te As As Te As Te Te Te Te As Te As As Te As Te Te Te Te As Te As As Te As Te Te Te Te As Te As As Te As Te Te Te Te As Te As As Te As Te Te Te Te As Te As As Te As Te Te Te Te As Te As As Te As Te Te Te Te As Te As As Te As Te Te Te Te As Te As As Te As Te Te Te Te As Te As As Te As Te Te Be Se Be Se Be Se Be Se Be Se Be Se Be Se Be Se Be Se Be Se Be Se Be Se Be Se Be Se Be Se Be Se Be Se Be Se Be Se Be Se Be Se Be Se Be Se Be Se Be Se Be Se Be Se Be Se Be Se Be Se Be Se Be Se Be Se Be Se Be Se Be Se Be Se Be Se Be Se Be Se Be Se Be Se Be Se Be Se Be Se Be Se Be Se Be Se Be Se Be Se Be Se Be Se Be Se Be Se Be Se Be Se Be Se Be Se Be Se Be Se Be Se Be Se Be Se Be Se Be Se Be Se Be Se Be Se Be Se Be Se Be Se Be Se Be Se Be Se Be Se Be Se Be Se Be Se Be Se Be Se", "substrate_atoms": 120, "positions_from_the_learned_potential_A": [[-10.05, -12.17, 6.75], [-8.04, -8.79, 7.3], [-8.03, -1.55, 8.05], [-10.06, -5.15, 8.0], [-8.04, -11.18, 8.59], [-10.06, -8.05, 9.19], [-10.04, -1.14, 9.79], [-8.04, -4.76, 9.79], [-10.05, -10.43, 10.48], [-8.04, -7.06, 11.07], [-10.05, -3.83, 12.39], [-8.04, -0.46, 13.04], [-10.05, -6.16, 13.63], [-8.04, -9.83, 13.78], [-8.04, -2.9, 14.31], [-8.04, -12.61, 14.89], [-8.04, -5.69, 15.42], [-10.05, -9.36, 15.57], [-10.05, -2.17, 16.16], [-10.05, -11.69, 16.81], [-8.04, -8.46, 18.07], [-10.05, -5.09, 18.72], [-8.04, -10.79, 19.31], [-8.04, -1.57, 19.46], [-10.05, -7.53, 20.0], [-8.04, -4.36, 20.57], [-10.05, -10.32, 21.1], [-10.05, -1.1, 21.25], [-8.04, -6.8, 21.84], [-10.05, -3.43, 22.49], [-8.03, -0.23, 23.81], [-8.06, -9.7, 24.36], [-8.03, -2.49, 25.13], [-10.13, -6.09, 25.11], [-8.06, -12.05, 25.69], [-10.08, -8.93, 26.28], [-10.07, -2.08, 26.91], [-8.02, -5.52, 26.73], [-10.04, -11.38, 27.54], [-8.11, -7.69, 28.13], [-6.03, -12.17, 6.75], [-4.02, -8.79, 7.3], [-4.01, -1.55, 8.05], [-6.04, -5.15, 8.0], [-4.02, -11.18, 8.59], [-6.04, -8.05, 9.19], [-6.02, -1.14, 9.79], [-4.02, -4.76, 9.79], [-6.03, -10.43, 10.48], [-4.02, -7.06, 11.07], [-6.03, -3.83, 12.39], [-4.02, -0.46, 13.04], [-6.03, -6.16, 13.63], [-4.02, -9.83, 13.78], [-4.02, -2.9, 14.31], [-4.02, -12.61, 14.89], [-4.02, -5.69, 15.42], [-6.03, -9.36, 15.57], [-6.03, -2.17, 16.16], [-6.03, -11.69, 16.81], [-4.02, -8.46, 18.07], [-6.03, -5.09, 18.72], [-4.02, -10.79, 19.31], [-4.02, -1.57, 19.46], [-6.03, -7.53, 20.0], [-4.02, -4.36, 20.57], [-6.03, -10.32, 21.1], [-6.03, -1.1, 21.25], [-4.02, -6.8, 21.84], [-6.03, -3.43, 22.49], [-4.04, -0.23, 23.79], [-4.07, -9.7, 24.38], [-4.02, -2.48, 25.15], [-5.95, -6.09, 25.06], [-4.04, -12.1, 25.7], [-6.01, -8.94, 26.26], [-6.04, -2.09, 26.91], [-3.98, -5.74, 26.84], [-6.06, -11.32, 27.58], [-3.92, -8.11, 27.97], [-2.0, -12.17, 6.75], [-12.06, -8.79, 7.3], [-12.05, -1.55, 8.05], [-2.02, -5.15, 8.0], [-12.07, -11.18, 8.59], [-2.01, -8.05, 9.19], [-2.0, -1.14, 9.79], [-12.06, -4.76, 9.79], [-2.0, -10.43, 10.48], [-12.06, -7.06, 11.07], [-2.01, -3.83, 12.39], [-12.06, -0.46, 13.04], [-2.01, -6.16, 13.63], [-12.06, -9.83, 13.78], [-12.06, -2.9, 14.31], [-12.06, -12.61, 14.89], [-12.06, -5.69, 15.42], [-2.01, -9.36, 15.57], [-2.01, -2.17, 16.16], [-2.01, -11.69, 16.81], [-12.06, -8.46, 18.07], [-2.01, -5.09, 18.72], [-12.06, -10.79, 19.31], [-12.06, -1.57, 19.46], [-2.01, -7.53, 20.0], [-12.06, -4.36, 20.57], [-2.01, -10.32, 21.1], [-2.01, -1.1, 21.25], [-12.06, -6.8, 21.84], [-2.01, -3.43, 22.49], [-12.08, -0.2, 23.81], [-11.95, -9.73, 24.31], [-12.08, -2.47, 25.15], [-1.93, -6.04, 25.13], [-12.02, -12.08, 25.66], [-2.0, -8.96, 26.18], [-2.02, -2.04, 26.93], [-12.04, -5.72, 26.96], [-2.02, -11.33, 27.47], [-12.08, -8.06, 28.15], [-10.58, -6.15, 46.47], [-8.51, -6.26, 47.01], [-7.98, -7.41, 45.18], [-11.31, -4.58, 45.13], [-10.74, -5.81, 43.31], [-8.54, -6.21, 43.33], [-7.98, -7.42, 41.53], [-11.31, -4.59, 41.53], [-10.75, -5.81, 39.72], [-8.54, -6.2, 39.72], [-7.98, -7.42, 37.92], [-11.31, -4.59, 37.92], [-10.75, -5.81, 36.11], [-8.54, -6.2, 36.11], [-7.99, -7.41, 34.3], [-11.3, -4.6, 34.29], [-10.74, -5.78, 32.44], [-8.55, -6.2, 32.44], [-7.9, -7.68, 30.92], [-11.28, -4.62, 30.58], [-11.59, -12.59, 46.47], [-9.51, -12.7, 47.01], [-6.98, -0.97, 45.18], [-12.31, -11.03, 45.13], [-11.75, -12.25, 43.31], [-9.54, -12.65, 43.33], [-6.98, -0.97, 41.53], [-12.31, -11.03, 41.53], [-11.75, -12.25, 39.72], [-9.55, -12.64, 39.72], [-6.98, -0.97, 37.92], [-12.31, -11.03, 37.92], [-11.75, -12.25, 36.11], [-9.55, -12.64, 36.11], [-6.98, -0.99, 34.33], [-12.3, -11.04, 34.31], [-11.75, -12.25, 32.49], [-9.55, -12.66, 32.52], [-6.83, -1.29, 31.14], [-12.29, -11.09, 30.67], [-1.79, -7.76, 46.47], [-11.77, -7.87, 47.01], [-11.25, -9.02, 45.18], [-2.51, -6.19, 45.13], [-1.95, -7.42, 43.31], [-11.8, -7.82, 43.33], [-11.25, -9.03, 41.53], [-2.51, -6.2, 41.53], [-1.95, -7.42, 39.72], [-11.81, -7.81, 39.72], [-11.25, -9.03, 37.92], [-2.51, -6.2, 37.92], [-1.95, -7.42, 36.11], [-11.81, -7.81, 36.11], [-11.25, -9.02, 34.32], [-2.51, -6.21, 34.31], [-1.94, -7.4, 32.48], [-11.81, -7.79, 32.49], [-11.13, -9.32, 31.1], [-2.48, -6.19, 30.66], [-0.78, -1.31, 46.47], [-10.77, -1.42, 47.01], [-10.24, -2.58, 45.18], [-3.51, -12.64, 45.13], [-0.94, -0.98, 43.31], [-10.8, -1.38, 43.33], [-10.24, -2.58, 41.53], [-3.51, -12.64, 41.53], [-0.94, -0.97, 39.72], [-10.8, -1.37, 39.72], [-10.24, -2.58, 37.92], [-3.51, -12.64, 37.92], [-0.94, -0.97, 36.11], [-10.8, -1.37, 36.11], [-10.25, -2.59, 34.33], [-3.5, -12.65, 34.31], [-0.94, -0.96, 32.48], [-10.8, -1.37, 32.5], [-10.09, -2.89, 31.13], [-3.49, -12.7, 30.64], [-5.05, -9.37, 46.47], [-2.98, -9.48, 47.01], [-2.45, -10.63, 45.18], [-5.78, -7.81, 45.13], [-5.21, -9.03, 43.31], [-3.01, -9.43, 43.33], [-2.45, -10.64, 41.53], [-5.78, -7.81, 41.53], [-5.22, -9.03, 39.72], [-3.01, -9.42, 39.72], [-2.45, -10.64, 37.92], [-5.78, -7.81, 37.92], [-5.22, -9.03, 36.11], [-3.01, -9.42, 36.11], [-2.44, -10.64, 34.33], [-5.78, -7.81, 34.34], [-5.21, -9.04, 32.56], [-3.01, -9.41, 32.52], [-2.32, -10.96, 31.17], [-5.74, -7.86, 30.79], [-4.05, -2.93, 46.47], [-1.97, -3.03, 47.01], [-1.45, -4.19, 45.18], [-4.77, -1.36, 45.13], [-4.21, -2.59, 43.31], [-2.0, -2.99, 43.33], [-1.45, -4.2, 41.53], [-4.77, -1.37, 41.53], [-4.21, -2.58, 39.72], [-2.01, -2.98, 39.72], [-1.45, -4.2, 37.92], [-4.77, -1.37, 37.92], [-4.21, -2.58, 36.11], [-2.01, -2.98, 36.11], [-1.44, -4.2, 34.33], [-4.77, -1.38, 34.31], [-4.22, -2.56, 32.46], [-2.01, -2.95, 32.51], [-1.28, -4.47, 31.17], [-4.74, -1.41, 30.61], [-8.32, -10.98, 46.47], [-6.24, -11.09, 47.01], [-5.72, -12.24, 45.18], [-9.04, -9.42, 45.13], [-8.48, -10.64, 43.31], [-6.27, -11.04, 43.33], [-5.72, -12.25, 41.53], [-9.04, -9.42, 41.53], [-8.48, -10.64, 39.72], [-6.28, -11.03, 39.72], [-5.72, -12.25, 37.92], [-9.04, -9.42, 37.92], [-8.48, -10.64, 36.11], [-6.28, -11.03, 36.11], [-5.72, -12.26, 34.34], [-9.04, -9.43, 34.32], [-8.48, -10.66, 32.53], [-6.28, -11.04, 32.52], [-5.58, -12.56, 31.14], [-9.02, -9.55, 30.71], [-7.32, -4.54, 46.47], [-5.24, -4.65, 47.01], [-4.71, -5.8, 45.18], [-8.04, -2.97, 45.13], [-7.48, -4.2, 43.31], [-5.27, -4.6, 43.33], [-4.71, -5.81, 41.53], [-8.04, -2.98, 41.53], [-7.48, -4.2, 39.72], [-5.27, -4.59, 39.72], [-4.71, -5.81, 37.92], [-8.04, -2.98, 37.92], [-7.48, -4.2, 36.11], [-5.27, -4.59, 36.11], [-4.72, -5.8, 34.33], [-8.04, -3.0, 34.3], [-7.5, -4.19, 32.44], [-5.29, -4.55, 32.52], [-4.56, -6.11, 31.22], [-8.01, -3.02, 30.58]], "relaxed_positions_A": [[-10.05, -12.17, 6.75], [-8.04, -8.79, 7.3], [-8.03, -1.55, 8.05], [-10.06, -5.15, 8.0], [-8.04, -11.18, 8.59], [-10.06, -8.05, 9.19], [-10.04, -1.14, 9.79], [-8.04, -4.76, 9.79], [-10.05, -10.43, 10.48], [-8.04, -7.06, 11.07], [-10.05, -3.83, 12.39], [-8.04, -0.46, 13.04], [-10.05, -6.16, 13.63], [-8.04, -9.83, 13.78], [-8.04, -2.9, 14.31], [-8.04, -12.61, 14.89], [-8.04, -5.69, 15.42], [-10.05, -9.36, 15.57], [-10.05, -2.17, 16.16], [-10.05, -11.69, 16.81], [-8.04, -8.46, 18.07], [-10.05, -5.09, 18.72], [-8.04, -10.79, 19.31], [-8.04, -1.57, 19.46], [-10.05, -7.53, 20.0], [-8.04, -4.36, 20.57], [-10.05, -10.32, 21.1], [-10.05, -1.1, 21.25], [-8.04, -6.8, 21.84], [-10.05, -3.43, 22.49], [-8.03, -0.21, 23.76], [-8.06, -9.69, 24.39], [-8.03, -2.5, 25.06], [-10.12, -6.21, 25.04], [-8.05, -12.09, 25.68], [-10.09, -8.97, 26.27], [-10.06, -2.02, 26.82], [-8.02, -5.55, 26.65], [-10.04, -11.41, 27.51], [-8.08, -7.65, 28.12], [-6.03, -12.17, 6.75], [-4.02, -8.79, 7.3], [-4.01, -1.55, 8.05], [-6.04, -5.15, 8.0], [-4.02, -11.18, 8.59], [-6.04, -8.05, 9.19], [-6.02, -1.14, 9.79], [-4.02, -4.76, 9.79], [-6.03, -10.43, 10.48], [-4.02, -7.06, 11.07], [-6.03, -3.83, 12.39], [-4.02, -0.46, 13.04], [-6.03, -6.16, 13.63], [-4.02, -9.83, 13.78], [-4.02, -2.9, 14.31], [-4.02, -12.61, 14.89], [-4.02, -5.69, 15.42], [-6.03, -9.36, 15.57], [-6.03, -2.17, 16.16], [-6.03, -11.69, 16.81], [-4.02, -8.46, 18.07], [-6.03, -5.09, 18.72], [-4.02, -10.79, 19.31], [-4.02, -1.57, 19.46], [-6.03, -7.53, 20.0], [-4.02, -4.36, 20.57], [-6.03, -10.32, 21.1], [-6.03, -1.1, 21.25], [-4.02, -6.8, 21.84], [-6.03, -3.43, 22.49], [-4.03, -0.21, 23.73], [-4.06, -9.69, 24.38], [-4.03, -2.49, 25.03], [-5.97, -6.22, 24.99], [-4.03, -12.14, 25.68], [-5.98, -8.97, 26.25], [-6.03, -2.05, 26.83], [-3.99, -5.78, 26.77], [-6.04, -11.37, 27.56], [-3.95, -8.1, 27.98], [-2.0, -12.17, 6.75], [-12.06, -8.79, 7.3], [-12.05, -1.55, 8.05], [-2.02, -5.15, 8.0], [-12.07, -11.18, 8.59], [-2.01, -8.05, 9.19], [-2.0, -1.14, 9.79], [-12.06, -4.76, 9.79], [-2.0, -10.43, 10.48], [-12.06, -7.06, 11.07], [-2.01, -3.83, 12.39], [-12.06, -0.46, 13.04], [-2.01, -6.16, 13.63], [-12.06, -9.83, 13.78], [-12.06, -2.9, 14.31], [-12.06, -12.61, 14.89], [-12.06, -5.69, 15.42], [-2.01, -9.36, 15.57], [-2.01, -2.17, 16.16], [-2.01, -11.69, 16.81], [-12.06, -8.46, 18.07], [-2.01, -5.09, 18.72], [-12.06, -10.79, 19.31], [-12.06, -1.57, 19.46], [-2.01, -7.53, 20.0], [-12.06, -4.36, 20.57], [-2.01, -10.32, 21.1], [-2.01, -1.1, 21.25], [-12.06, -6.8, 21.84], [-2.01, -3.43, 22.49], [-12.08, -0.16, 23.76], [-11.97, -9.7, 24.35], [-12.07, -2.47, 25.03], [-1.92, -6.18, 25.08], [-12.02, -12.12, 25.66], [-2.01, -9.0, 26.21], [-2.01, -2.0, 26.82], [-12.04, -5.78, 26.9], [-2.03, -11.4, 27.47], [-12.08, -8.08, 28.15], [-10.58, -6.15, 46.51], [-8.51, -6.26, 47.05], [-7.98, -7.41, 45.22], [-11.31, -4.59, 45.17], [-10.75, -5.82, 43.35], [-8.54, -6.21, 43.37], [-7.98, -7.42, 41.57], [-11.31, -4.6, 41.57], [-10.75, -5.81, 39.76], [-8.54, -6.21, 39.76], [-7.98, -7.42, 37.95], [-11.31, -4.6, 37.95], [-10.75, -5.81, 36.15], [-8.54, -6.21, 36.15], [-7.99, -7.41, 34.33], [-11.31, -4.61, 34.33], [-10.75, -5.79, 32.46], [-8.56, -6.2, 32.48], [-7.9, -7.66, 30.94], [-11.29, -4.61, 30.61], [-11.59, -12.59, 46.51], [-9.51, -12.7, 47.05], [-6.98, -0.97, 45.22], [-12.31, -11.03, 45.17], [-11.75, -12.26, 43.35], [-9.54, -12.66, 43.37], [-6.98, -0.98, 41.57], [-12.31, -11.04, 41.57], [-11.75, -12.25, 39.76], [-9.55, -12.65, 39.76], [-6.98, -0.98, 37.95], [-12.31, -11.04, 37.95], [-11.75, -12.25, 36.15], [-9.55, -12.65, 36.15], [-6.98, -0.99, 34.36], [-12.3, -11.04, 34.34], [-11.74, -12.25, 32.51], [-9.55, -12.66, 32.54], [-6.83, -1.29, 31.15], [-12.29, -11.09, 30.69], [-1.79, -7.76, 46.51], [-11.77, -7.87, 47.05], [-11.25, -9.02, 45.22], [-2.51, -6.2, 45.17], [-1.95, -7.43, 43.35], [-11.81, -7.82, 43.37], [-11.25, -9.03, 41.57], [-2.51, -6.21, 41.57], [-1.95, -7.42, 39.76], [-11.81, -7.82, 39.76], [-11.25, -9.03, 37.95], [-2.51, -6.21, 37.95], [-1.95, -7.42, 36.15], [-11.81, -7.82, 36.15], [-11.24, -9.03, 34.35], [-2.51, -6.21, 34.34], [-1.94, -7.41, 32.49], [-11.81, -7.8, 32.52], [-11.13, -9.3, 31.1], [-2.48, -6.19, 30.69], [-0.78, -1.32, 46.51], [-10.77, -1.43, 47.05], [-10.25, -2.58, 45.22], [-3.52, -12.64, 45.17], [-0.94, -0.98, 43.35], [-10.8, -1.38, 43.37], [-10.24, -2.59, 41.57], [-3.51, -12.65, 41.57], [-0.94, -0.98, 39.76], [-10.8, -1.37, 39.76], [-10.24, -2.59, 37.95], [-3.51, -12.65, 37.95], [-0.94, -0.98, 36.15], [-10.8, -1.37, 36.15], [-10.25, -2.6, 34.36], [-3.5, -12.65, 34.35], [-0.94, -0.96, 32.5], [-10.8, -1.36, 32.53], [-10.1, -2.88, 31.15], [-3.49, -12.7, 30.67], [-5.06, -9.37, 46.51], [-2.98, -9.48, 47.05], [-2.45, -10.63, 45.22], [-5.78, -7.81, 45.17], [-5.22, -9.04, 43.35], [-3.01, -9.43, 43.37], [-2.45, -10.64, 41.57], [-5.78, -7.82, 41.57], [-5.22, -9.03, 39.76], [-3.01, -9.43, 39.76], [-2.45, -10.64, 37.95], [-5.78, -7.82, 37.95], [-5.22, -9.03, 36.15], [-3.01, -9.43, 36.15], [-2.44, -10.64, 34.36], [-5.78, -7.82, 34.37], [-5.21, -9.04, 32.58], [-3.01, -9.42, 32.54], [-2.32, -10.96, 31.18], [-5.74, -7.86, 30.83], [-4.05, -2.93, 46.51], [-1.97, -3.04, 47.05], [-1.45, -4.19, 45.22], [-4.77, -1.37, 45.17], [-4.21, -2.59, 43.35], [-2.0, -2.99, 43.37], [-1.45, -4.2, 41.57], [-4.77, -1.37, 41.57], [-4.21, -2.59, 39.76], [-2.01, -2.98, 39.76], [-1.45, -4.2, 37.95], [-4.77, -1.37, 37.95], [-4.21, -2.59, 36.15], [-2.01, -2.98, 36.15], [-1.45, -4.2, 34.36], [-4.77, -1.38, 34.34], [-4.22, -2.57, 32.48], [-2.01, -2.95, 32.55], [-1.29, -4.47, 31.19], [-4.74, -1.41, 30.63], [-8.32, -10.98, 46.51], [-6.24, -11.09, 47.05], [-5.72, -12.24, 45.22], [-9.04, -9.42, 45.17], [-8.48, -10.65, 43.35], [-6.28, -11.04, 43.37], [-5.72, -12.25, 41.57], [-9.04, -9.43, 41.57], [-8.49, -10.64, 39.76], [-6.28, -11.04, 39.76], [-5.72, -12.25, 37.95], [-9.04, -9.43, 37.95], [-8.49, -10.64, 36.15], [-6.28, -11.04, 36.15], [-5.72, -12.26, 34.36], [-9.04, -9.43, 34.35], [-8.48, -10.66, 32.54], [-6.28, -11.04, 32.55], [-5.59, -12.54, 31.14], [-9.02, -9.54, 30.73], [-7.32, -4.54, 46.51], [-5.24, -4.65, 47.05], [-4.72, -5.8, 45.22], [-8.04, -2.98, 45.17], [-7.48, -4.21, 43.35], [-5.27, -4.6, 43.37], [-4.71, -5.81, 41.57], [-8.04, -2.98, 41.57], [-7.48, -4.2, 39.76], [-5.27, -4.6, 39.76], [-4.71, -5.81, 37.95], [-8.04, -2.98, 37.95], [-7.48, -4.2, 36.15], [-5.27, -4.6, 36.15], [-4.72, -5.81, 34.36], [-8.04, -3.0, 34.33], [-7.51, -4.2, 32.46], [-5.29, -4.56, 32.55], [-4.56, -6.11, 31.24], [-8.01, -3.02, 30.61]], "largest_force_eV_per_A": 0.025}, "run_times": ["structure search with the learned potential PET-MAD and D3 (280 atoms): 435 s on 16 vCPUs (Intel Xeon).", "r²SCAN+rVV10 potentials and edges of a bulk crystal in our DFT code, 2 runs (2 to 10 atoms): 5 to 6 s each on 16 vCPUs (AMD EPYC, Intel Xeon).", "HSE06 band edges of a bulk crystal in our DFT code, 2 runs (2 to 10 atoms): 9 to 19 s each on 16 vCPUs (AMD EPYC).", "r²SCAN+rVV10 relaxation of a slab in our DFT code, 3 runs (120 to 280 atoms): 163 to 1,888 s each on 16 vCPUs (Intel Xeon).", "r²SCAN+rVV10 single point of a slab in our DFT code, 3 runs (120 to 280 atoms): 145 to 689 s each on 16 vCPUs (Intel Xeon)."]}